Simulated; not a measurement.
{"reaction": "WOCl4 + H2 → WH(OH)Cl4", "what": "Addition in the gas: the H–H bond of H2 adds across W=O, with H going to W.", "about": "One reaction of two uncharged molecules in the gas. The first is a precursor for atomic layer or chemical vapour deposition, a fragment of one or the product of its earlier exchanges, and the other a co-reactant, etchant, by-product or radical that it may meet. Such reactions run where doses overlap, and are only analogues of those on a surface. The reaction was listed by rule, so the same pair may react faster in another way, and its molecules may never have been made. Each is taken as a monomer, though some, such as BH3 and many of Al's, dimerise. Formulas show which atoms are joined, and no multiple bonds.", "method": {"program": "PySCF 2.15.1, in Gaussian basis sets with density fitting. Elements beyond Kr have scalar-relativistic core potentials, and lighter ones no relativity.", "search": "The learned potential OrbMol-v2 searched each molecule's shapes, conformers and spins. It sought the path from random guesses with the bonds half made, and by drawing the free molecules together, and followed each saddle down on both sides. Isomers of one complex are taken to interconvert freely.", "structures": "The lowest few forms of each molecule and the lowest path's saddles were relaxed in ωB97X-D3(BJ), in def2-TZVP with def2-SVP on C and H. So were that path's intermediates, and the reactants' complex and the deepest one where the potential binds them by over 34 kJ/mol, in one whole spin. That functional also gave the harmonic vibrations (by finite differences), the dipoles, the Mayer bond orders and the Hirshfeld charges, whose free atoms are spherical, spin-restricted Hartree–Fock ones.", "energies": "Single points on those structures in def2-TZVPD, with no counterpoise correction. ωB97M-V is the main method, and each molecule has the spin that is lowest in it. Open shells are unrestricted, and so is a singlet saddle, pair's complex or molecule with a partly filled d shell, where ωB97X-D3(BJ) finds that lower. Those states were tested for stability only in that functional, from which the others start. The d⁰ molecules of Cr, Ru and Os were tested too, unless a doubt says otherwise, but are taken as open shells only where all four functionals prefer that by 8 kJ/mol or more, since exact exchange favours it. Other singlet molecules are restricted and untested. r²SCAN has no exact exchange, and usually puts barriers too low. Spin–orbit coupling is left out, but for the levels of free O, OH and halogen atoms, which are from separate first-order PBE0 runs in our DFT code.", "CCSD(T)": "On restricted Hartree–Fock orbitals with a frozen core, in def2-TZVPP, plus MP2's change on going to def2-QZVPP. It isn't extrapolated to a complete basis. Transition metals' outer s and p shells, and the d shells of Ga to Br and In to I, are correlated in these valence bases with no counterpoise correction, which overbinds their saddles and complexes (by up to 26 kJ/mol, or 39%, in a few tests in MP2).", "thermal_terms": "Ideal gases at 1 bar, of rigid rotors with unscaled harmonic vibrations, each in one conformer. The entropy of modes under about 100 cm⁻¹ is damped by Grimme's formula. All the methods share these terms.", "rates": "Transition-state theory from the free reactants over each saddle, with Eckart's tunnelling. That is in series with their meeting, as hard spheres 5 Å across, and with the products' parting, by detailed balance with such a meeting (or for a single product, with its falling apart at kT/h). They're forward rates, in the limit of high pressure, with any complex in a steady state. An error of 10 kJ/mol changes one eightfold at 300 °C. The shared entropies' error can be tenfold too, and isn't in the spread."}, "known_errors": ["Against measurements on small molecules, ωB97M-V missed three of our five marks. Its reaction enthalpies are off by 7 kJ/mol on average (8%) in 27 cases with no transition metal, which passed, and by 20 (24%) in 14 with one, which missed. Its 16 rates of abstraction are off threefold on average, which passed. Its 12 other rates are off twentyfold, and their changes between like cases by 106%, which missed. The worst are its only two of transition metals: Ti(NMe2)4 with NH3 is ten million times too slow, for no known reason, and Fe(CO)4 with H2, which changes spin, 20,000 times too fast. Its 20 activation energies are off by 7 kJ/mol (42%), which missed. In that order CCSD(T), which lacks that Ti case, is off by 6%, 16%, elevenfold, eightfold and 21%. Four more cases have no calculated rate. Nearly all the rates are of silanes and germanes, and none is of Mo, W, Ru, Rh or Ir, nor of an exchange between centres, a silylation, an addition to an oxo or a transfer of O.", "In 47 random cases with a rate, most of them small, a separate search from other random starts gave one over ten times higher in 1 (2%), by 300,000 times, and over ten times lower in 2.", "DFT refines only the potential's lowest saddle for a stage, unless that fails. "], "molecules": {"WOCl4": {"spin": "singlet", "charges_e": ["W +0.69"], "dipole_D": 0.46, "symmetry_number": 4}, "H2": {"spin": "singlet", "reacting_bonds": ["H–H 0.76 Å, order 1.00"], "dipole_D": 0.0, "symmetry_number": 2}, "WH(OH)Cl4": {"spin": "singlet", "reacting_bonds": ["W–H 1.66 Å, order 0.90", "H–O 0.98 Å, order 0.91"], "charges_e": ["W +0.59"], "dipole_D": 0.69, "symmetry_number": 1}}, "the_parted_bond_in_the_product": "H–H 3.58 Å, order 0.00", "reaction_enthalpy_at_298_K_kJ_mol": {"ωB97M-V": 80.9, "PW6B95-D3(BJ)": 82.5, "PBE0-D3(BJ)": 73.8, "r²SCAN-D4": 87.5, "CCSD(T)": 94.9, "range": "21.1 kJ/mol, 25% of their mean size", "signs": "agree"}, "of_which_zero_point_kJ_mol": 25.9, "reaction_entropy_at_298_K_J_mol_K": -108.8, "ωB97M-V_reaction_free_energy_at_1_bar_kJ_mol": {"100 °C": 121.8, "200 °C": 133.4, "300 °C": 145.2, "400 °C": 157.1}, "paths": [{"whole_spin": "singlet", "tries": 192, "path": "The lowest found. A lower one may exist.", "stages": [{"saddle_between": "the reactants' complex and the product, by descents in DFT", "imaginary_mode_cm-1": "1694i", "enthalpy_over_the_free_reactants_at_298_K_kJ_mol": {"ωB97M-V": 201.0, "PW6B95-D3(BJ)": 196.3, "PBE0-D3(BJ)": 183.9, "r²SCAN-D4": 183.4, "CCSD(T)": 201.9, "range": "18.5 kJ/mol, 10% of their mean size", "signs": "agree"}, "of_which_zero_point_kJ_mol": 11.0, "entropy_at_298_K_J_mol_K": -111.1, "parting": ["H–H 1.14 Å, order 0.30"], "forming": ["W–H 1.84 Å, order 0.60", "H–O 1.20 Å, order 0.43"], "other_bonds_between_the_two": ["W–H 1.90 Å, order 0.24"], "charge_on_the_first_reactants_atoms_e": -0.1, "structure_Å": "W 0.00 0.00 0.00; Cl -2.23 -0.32 -0.39; Cl 2.17 0.70 0.01; Cl 0.44 -2.13 0.60; Cl 0.29 -0.35 -2.28; O -0.36 1.01 1.43; H -0.34 1.70 -0.63; H -0.46 1.77 0.50"}]}], "rates": {"°C": [100, 200, 300, 400], "log10_rate_constant_cm3_per_molecule_and_s": {"ωB97M-V": [-39.2, -33.7, -29.9, -27.3], "PW6B95-D3(BJ)": [-38.5, -33.2, -29.5, -26.9], "PBE0-D3(BJ)": [-36.8, -31.8, -28.4, -25.9], "r²SCAN-D4": [-36.8, -31.8, -28.3, -25.9], "CCSD(T)": [-39.3, -33.8, -30.0, -27.3], "range": [2.5, 2.0, 1.7, 1.4]}, "ωB97M-V_log10_chance_per_collision": [-30.4, -24.9, -21.2, -18.6], "ωB97M-V_limited_at_300_°C_by": "a saddle", "ωB97M-V_tunnelling_factor_at_the_highest_saddle": [16.0, 4.0, 2.4, 1.8]}, "doubts": ["A single product has to lose its energy in collisions, so at a reactor's low pressure the rate can be far lower, or the product may fall apart in another way."], "run_times": ["search over shapes, conformers and spins, with the learned potential OrbMol-v2, 3 runs (2 to 8 atoms): 12 to 36 s each on 4 vCPUs (AMD EPYC, Intel Xeon).", "ωB97X-D3(BJ) relaxations and vibrations, and single points in four functionals, in PySCF, 2 runs (6 to 8 atoms): 356 to 871 s each on 8 vCPUs (AMD EPYC).", "ωB97X-D3(BJ) relaxations and vibrations, and single points in four functionals, in PySCF (2 atoms): 8 s on 4 vCPUs (AMD EPYC).", "search for a reaction's path, with the learned potential OrbMol-v2, 2 runs (8 atoms): 88 to 146 s each on 16 vCPUs (Intel Xeon).", "ωB97X-D3(BJ) saddle search and vibrations, and single points in four functionals, in PySCF (8 atoms): 1,001 s on 8 vCPUs (AMD EPYC).", "CCSD(T) in a triple-zeta basis, and MP2 in that and a quadruple-zeta one, in PySCF, 2 runs (8 atoms): 1,029 to 1,175 s each on 16 vCPUs (AMD EPYC).", "CCSD(T) in a triple-zeta basis, and MP2 in that and a quadruple-zeta one, in PySCF (6 atoms): 892 s on 8 vCPUs (AMD EPYC).", "CCSD(T) in a triple-zeta basis, and MP2 in that and a quadruple-zeta one, in PySCF (2 atoms): 4 s on 4 vCPUs (AMD EPYC)."]}